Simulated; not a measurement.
{"series": "Core-level shifts of the host's atoms around a guest on a site of O in wurtzite ZnO", "what_changes": "the guest and the charge, and with them at times the shape or the kind of site", "about": "These values are gathered from the members' own records, and the series may have further members that aren't given here. A pair of members is compared in the methods that have both. The methods disagree on it if two put it in opposite orders, each by more than any stated margin, and it's otherwise too close to tell if one is within that margin. Signs are counted likewise. A percentage is null where the mean size is within the margin. Agreement between methods doesn't show that they're right.", "quantities": [{"quantity": "the Zn 2p shift of the defect's own Zn, or else of the one whose bonds it changes most, or if our count of bonds finds none, of the one within 5.5 Å that has the largest initial-state shift, against its own site in the perfect crystal (or, if it's on none, the mean of the sites), in eV", "methods_and_checks": ["Each is a ΔSCF shift in VASP, with a whole core hole, on r²SCAN's structure in a cell of 140 sites, and is positive for a higher binding energy. A small v is a vacancy. This method missed its lab check: r²SCAN's shifts of hosts' atoms were a mean 56% off those measured for the same bonds at surfaces, at interfaces and in films, mostly too large at charged defects and too small at neutral ones, and its shifts of guests were 89% off. That of Si–H in silicon had the wrong sign, and no metal's line was checked."], "members": [{"member": "As_O(-1)", "note": "The Zn is on or near a site of its own, 2.3 Å from the nearest part of the defect, and has 3 O at 1.99 Å and 1 As at 2.28 Å.", "r²SCAN": -0.61, "HSE06": -0.7, "PBEsol": -0.53}, {"member": "Br_O(+1)", "note": "The Zn is on or near a site of its own, 2.5 Å from the nearest part of the defect, and has 3 O at 1.92 to 1.93 Å and 1 Br at 2.46 Å.", "r²SCAN": 0.95, "HSE06": 0.96, "PBEsol": 0.9}, {"member": "F_O(+1)", "note": "The Zn is on or near a site of its own, 2.2 Å from the nearest part of the defect, and has 3 O at 1.92 to 1.93 Å and 1 F at 2.17 Å.", "r²SCAN": 0.98, "HSE06": 1.03, "PBEsol": 0.9}, {"member": "N_O(-1)", "note": "The Zn is on or near a site of its own, 1.9 Å from the nearest part of the defect, and has 1 N at 1.91 Å and 3 O at 2.01 to 2.02 Å.", "r²SCAN": -0.98, "HSE06": -1.06, "PBEsol": -0.89}, {"member": "P_O(-1)", "note": "The Zn is on or near a site of its own, 2.2 Å from the nearest part of the defect, and has 3 O at 2.00 Å and 1 P at 2.21 Å.", "r²SCAN": -0.64, "HSE06": -0.73, "PBEsol": -0.56}, {"member": "S_O(0)", "note": "The Zn is on or near a site of its own, 2.2 Å from the nearest part of the defect, and has 3 O at 1.96 to 1.97 Å and 1 S at 2.24 Å.", "r²SCAN": 0.12, "HSE06": 0.1, "PBEsol": 0.14}, {"member": "Se_O(+2)", "note": "The Zn is on or near a site of its own, 2.6 Å from the nearest part of the defect, and has 4 O at 1.91 to 2.18 Å, 1 Se at 2.61 Å and 2 Zn at 2.72 Å.", "r²SCAN": 1.36, "HSE06": 1.44, "PBEsol": 1.26}, {"member": "Se_O(0)", "note": "The Zn is on or near a site of its own, 2.3 Å from the nearest part of the defect, and has 3 O at 1.96 to 1.97 Å and 1 Se at 2.33 Å.", "r²SCAN": 0.15, "HSE06": 0.12, "PBEsol": 0.15}, {"member": "Te_O(0)", "note": "The Zn is on or near a site of its own, 2.5 Å from the nearest part of the defect, and has 3 O at 1.96 Å and 1 Te at 2.47 Å.", "r²SCAN": 0.23, "HSE06": 0.2, "PBEsol": 0.23}], "agreement": {"margin": 0.1, "all methods": {"on_each_member's_sign": {"agree": 8, "disagree": 0, "too_close_to_tell": 1}, "on_each_pair's_order": {"agree": 31, "disagree": 0, "too_close_to_tell": 5}}, "HSE06 against r²SCAN": {"on_each_member's_sign": {"agree": 8, "disagree": 0, "too_close_to_tell": 1}, "on_each_pair's_order": {"agree": 31, "disagree": 0, "too_close_to_tell": 5}, "mean_difference": -0.0222, "mean_absolute_difference_as_percent_of_the_mean_size": 8.0, "mean_absolute_difference_in_changes_between_members_as_percent_of_their_mean_size": 7.4}, "PBEsol against r²SCAN": {"on_each_member's_sign": {"agree": 9, "disagree": 0}, "on_each_pair's_order": {"agree": 31, "disagree": 0, "too_close_to_tell": 5}, "mean_difference": 0.00444, "mean_absolute_difference_as_percent_of_the_mean_size": 8.3, "mean_absolute_difference_in_changes_between_members_as_percent_of_their_mean_size": 8.7}}}, {"quantity": "the O 1s shift of any O that is bonded to H, or else of the defect's own O, or else of the one whose bonds it changes most, or if our count of bonds finds none, of the one within 5.5 Å that has the largest initial-state shift, against its own site in the perfect crystal (or, if it's on none, the mean of the sites), in eV", "methods_and_checks": ["Each is a ΔSCF shift in VASP, with a whole core hole, on r²SCAN's structure in a cell of 140 sites, and is positive for a higher binding energy. A small v is a vacancy. This method missed its lab check: r²SCAN's shifts of hosts' atoms were a mean 56% off those measured for the same bonds at surfaces, at interfaces and in films, mostly too large at charged defects and too small at neutral ones, and its shifts of guests were 89% off. That of Si–H in silicon had the wrong sign, and no metal's line was checked."], "members": [{"member": "As_O(-1)", "note": "The O is on or near a site of its own, 3.4 Å from the nearest part of the defect, and has 4 Zn at 1.95 to 2.00 Å. It was chosen for its initial-state shift.", "r²SCAN": -0.6, "HSE06": -0.64, "PBEsol": -0.56}, {"member": "Br_O(+1)", "note": "The O is on or near a site of its own, 3.3 Å from the nearest part of the defect, and has 4 Zn at 1.93 to 1.98 Å. It was chosen for its initial-state shift.", "r²SCAN": 0.48, "HSE06": 0.49, "PBEsol": 0.46}, {"member": "F_O(+1)", "note": "The O is on or near a site of its own, 3.2 Å from the nearest part of the defect, and has 4 Zn at 1.93 to 1.99 Å. It was chosen for its initial-state shift.", "r²SCAN": 0.54, "HSE06": 0.56, "PBEsol": 0.51}, {"member": "N_O(-1)", "note": "The O is on or near a site of its own, 3.2 Å from the nearest part of the defect, and has 4 Zn at 1.95 to 2.02 Å. It was chosen for its initial-state shift.", "r²SCAN": -0.54, "HSE06": -0.58, "PBEsol": -0.51}, {"member": "P_O(-1)", "note": "The O is on or near a site of its own, 3.4 Å from the nearest part of the defect, and has 4 Zn at 1.95 to 2.00 Å. It was chosen for its initial-state shift.", "r²SCAN": -0.58, "HSE06": -0.61, "PBEsol": -0.54}, {"member": "S_O(0)", "note": "The O is on or near a site of its own, 5.2 Å from the nearest part of the defect, and has 4 Zn at 1.98 Å. It was chosen for its initial-state shift.", "r²SCAN": 0.01, "HSE06": 0.02, "PBEsol": 0.01}, {"member": "Se_O(+2)", "note": "The O is on or near a site of its own, 1.9 Å from the nearest part of the defect, and has 1 Se at 1.94 Å and 3 Zn at 2.02 to 2.12 Å. With the hole the lowest empty level lies only 0.11 eV in r²SCAN and 0.09 eV in PBEsol above the highest filled one, at this k-point. So some charge may have fallen towards that hole, or another final state may lie close by, and this shift is less sure.", "r²SCAN": 1.71, "HSE06": 2.03, "PBEsol": 1.54}, {"member": "Se_O(0)", "note": "The O is on or near a site of its own, 5.2 Å from the nearest part of the defect, and has 4 Zn at 1.98 to 1.99 Å. It was chosen for its initial-state shift.", "r²SCAN": 0.03, "HSE06": 0.04, "PBEsol": 0.02}, {"member": "Te_O(0)", "note": "The O is on or near a site of its own, 5.1 Å from the nearest part of the defect, and has 5 Zn at 2.00 to 2.59 Å. It was chosen for its initial-state shift.", "r²SCAN": 0.05, "HSE06": 0.07, "PBEsol": 0.04}], "agreement": {"margin": 0.1, "all methods": {"on_each_member's_sign": {"agree": 6, "disagree": 0, "too_close_to_tell": 3}, "on_each_pair's_order": {"agree": 29, "disagree": 0, "too_close_to_tell": 7}}, "HSE06 against r²SCAN": {"on_each_member's_sign": {"agree": 6, "disagree": 0, "too_close_to_tell": 3}, "on_each_pair's_order": {"agree": 29, "disagree": 0, "too_close_to_tell": 7}, "mean_difference": 0.0311, "mean_absolute_difference_as_percent_of_the_mean_size": 11.0, "mean_absolute_difference_in_changes_between_members_as_percent_of_their_mean_size": 11.7}, "PBEsol against r²SCAN": {"on_each_member's_sign": {"agree": 6, "disagree": 0, "too_close_to_tell": 3}, "on_each_pair's_order": {"agree": 29, "disagree": 0, "too_close_to_tell": 7}, "mean_difference": -0.0144, "mean_absolute_difference_as_percent_of_the_mean_size": 7.7, "mean_absolute_difference_in_changes_between_members_as_percent_of_their_mean_size": 7.9}}}]}